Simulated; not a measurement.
{"series": "Core-level shifts of the host's atoms around a guest on a site of O next to Si on a site of In in bixbyite In₂O₃", "what_changes": "the guest and the charge, and with them at times the shape or the kind of site", "about": "These values are gathered from the members' own records, and the series may have further members that aren't given here. A pair of members is compared in the methods that have both. The methods disagree on it if two put it in opposite orders, each by more than any stated margin, and it's otherwise too close to tell if one is within that margin. Signs are counted likewise. A percentage is null where the mean size is within the margin. Agreement between methods doesn't show that they're right.", "quantities": [{"quantity": "the O 1s shift of any O that is bonded to H, or else of the defect's own O, or else of the one whose bonds it changes most, or if our count of bonds finds none, of the one within 5.5 Å that has the largest initial-state shift, against its own site in the perfect crystal (or, if it's on none, the mean of the sites), in eV", "methods_and_checks": ["Each is a ΔSCF shift in VASP, with a whole core hole, on r²SCAN's structure in a cell of 160 sites, and is positive for a higher binding energy. A small v is a vacancy. This method missed its lab check: r²SCAN's shifts of hosts' atoms were a mean 56% off those measured for the same bonds at surfaces, at interfaces and in films, mostly too large at charged defects and too small at neutral ones, and its shifts of guests were 89% off. That of Si–H in silicon had the wrong sign, and no metal's line was checked."], "members": [{"member": "F_O–Si_In(+2)", "note": "The O is on or near a site of its own, 1.7 Å from the nearest part of the defect, and has 1 Si at 1.69 Å and 2 In at 2.32 to 2.49 Å. The site of In that holds Si is of kind 2 of 2, which has 6 O at 2.13 to 2.23 Å in the perfect crystal.", "r²SCAN": 1.27, "HSE06": 1.26, "PBEsol": 1.13}, {"member": "N_O–Si_In(0)", "note": "The O is on or near a site of its own, 1.7 Å from the nearest part of the defect, and has 1 Si at 1.72 Å and 3 In at 2.39 to 2.47 Å. The site of In that holds Si is of kind 2 of 2, which has 6 O at 2.13 to 2.23 Å in the perfect crystal. Another O's initial-state shift in r²SCAN is the other way, -0.85 eV against this one's +0.12.", "r²SCAN": 0.36, "HSE06": 0.34, "PBEsol": 0.29}], "agreement": {"margin": 0.1, "all methods": {"on_each_member's_sign": {"agree": 2, "disagree": 0}, "on_each_pair's_order": {"agree": 1, "disagree": 0}}, "HSE06 against r²SCAN": {"on_each_member's_sign": {"agree": 2, "disagree": 0}, "on_each_pair's_order": {"agree": 1, "disagree": 0}, "mean_difference": -0.015, "mean_absolute_difference_as_percent_of_the_mean_size": 1.8, "mean_absolute_difference_in_changes_between_members_as_percent_of_their_mean_size": 1.1}, "PBEsol against r²SCAN": {"on_each_member's_sign": {"agree": 2, "disagree": 0}, "on_each_pair's_order": {"agree": 1, "disagree": 0}, "mean_difference": -0.105, "mean_absolute_difference_as_percent_of_the_mean_size": 12.9, "mean_absolute_difference_in_changes_between_members_as_percent_of_their_mean_size": 7.7}}}]}